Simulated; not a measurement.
{"formula": "Ra2Mn2OSe2F2", "space_group": "I4/mmm", "property": "magnetic ground state among collinear orders", "method": {"name": "r²SCAN", "program": "dft", "known_error": "On insulators without a U in our tests, it told rightly whether a magnet has a net moment or is an antiferromagnet in 124 of 135, missed measured ordered moments by 0.4 μB on average, and gave an order to 9 of 22 that really have none."}, "notes": ["The moments are spins alone, and a site's is that within a sphere whose radius is about 0.4 of its atom's shortest bond.", "The values with spin–orbit coupling rest on a further run, with no atom moved and the spins started along c. All the others leave it out.", "Nearly all the compounds of Ra from which the hull is built are copies of like elements' compounds, so a missing competing phase is likelier than usual."], "caution": "Some of these results are doubtful; see the notes after them.", "structure": {"cell": {"a": 4.289, "c": 20.524}, "sites": [["Ra", "4e", 0, 0, 0.1695], ["Mn", "4c", 0, 0.5, 0], ["O", "2a", 0, 0, 0], ["Se", "4e", 0, 0, 0.411], ["F", "4d", 0, 0.5, 0.25]], "relaxed_in": "r²SCAN", "starting_structure": "a guess, made by putting other elements into another crystal's structure, with its cell estimated from like compounds, by learned potentials and a fit to DFT's volumes"}, "values": {"magnetic_order": "antiferromagnetic", "kind_of_order_is_decided_in_this_method": true, "net_moment_μB_per_formula_unit": 0.0, "site_moments_μB": {"Mn": [4.06, -4.06]}, "with_spin_orbit": {"sizes_of_spin_moments_μB": {"Mn": 4.06}}, "without_it_on_the_same_k_points": {"sizes_of_spin_moments_μB": {"Mn": 4.06}}, "list_of_orders": [{"order": "spins opposed in all of the Mn–Mn pairs at 3.06 Å, none at 4.33 Å and none at 10.16 Å", "energy_meV_per_magnetic_atom": -96}, {"order": "the ground state's order (spins opposed in all of the Mn–Mn pairs at 3.06 Å, none at 4.33 Å and all at 10.16 Å)", "energy_meV_per_magnetic_atom": -96}, {"order": "spins opposed in half of the Mn–Mn pairs at 3.06 Å, all at 4.33 Å and all at 10.16 Å", "energy_meV_per_magnetic_atom": -77}, {"order": "spins opposed in half of the Mn–Mn pairs at 3.06 Å, all at 4.33 Å and none at 10.16 Å", "energy_meV_per_magnetic_atom": -77}, {"order": "parallel spins", "energy_meV_per_magnetic_atom": 0}]}, "ground_state": {"method": "r²SCAN", "program": "dft", "energy_above_hull_meV_per_atom": 1}, "notes_on_the_results": {"notes": ["By their coarse meshes of k-points, the list's energies can be several meV off.", "Spins are opposed in all of the Mn–Mn pairs at 3.03 Å and in none at 4.29 Å. The spins form alternating (101) layers, 2.1 Å apart. The pairs that O bridges at over 140° are Mn–O–Mn at 4.29 Å (180°), all parallel.", "This is the lowest state found from nine collinear starts. The list's distances and energies, per Mn, are from rougher runs with fewer k-points, on the structure relaxed from parallel spins. With the two compared states relaxed and with the full k-points, this state lies 102 meV per Mn below parallel spins. The order that is lowest in the list has no final run to set against this one, so the pattern of the opposed spins is in doubt. The list leaves out further states, from −67 up.", "Without a U, the gap in r²SCAN of a compound with moments on an open d shell can be several times too narrow."]}}